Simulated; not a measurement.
{"formula": "Ca3Pd4Sb4", "space_group": "Immm", "property": "plasma frequency and Fermi velocity", "method": {"name": "r²SCAN", "program": "The DFT code and BoltzTraP2 26.3.1", "known_error": "In our tests on 28 metals, its plasma frequencies missed the measured ones by 13% in the median and were mostly too high, most of all in the magnets Fe and FeSn, at 1.7 and 2.6 times the measured."}, "notes": ["BoltzTraP2 interpolated the bands from 965 irreducible k-points. The sums over the Fermi surface are at 300 K, without spin–orbit coupling. The plasma frequency is Drude's, unscreened. All electrons are taken to have one mean free path λ, which isn't calculated. Correlations that make electrons heavier are left out."], "structure": {"cell": {"a": 4.508, "b": 7.35, "c": 14.711}, "sites": [["Ca", "2a", 0, 0, 0], ["Ca", "4j", 0.5, 0, 0.3731], ["Pd", "8l", 0, 0.3019, 0.322], ["Sb", "4h", 0, 0.1991, 0.5], ["Sb", "4i", 0, 0, 0.2184]], "relaxed_in": "r²SCAN", "starting_structure": "a guess, made by putting other elements into another crystal's structure, and relaxing or resizing it with learned potentials"}, "values": {"plasma_frequency_eV": 3.32, "rms_fermi_velocity_1e5_m_per_s": 4.96, "resistivity_times_mean_free_path_1e-16_ohm_m2": 23.8, "lowest_plasma_frequency_eV": 2.42, "highest_plasma_frequency_eV": 3.79, "resistivity_times_mean_free_path_along_best_axis_1e-16_ohm_m2": 18.7, "resistivity_times_mean_free_path_along_worst_axis_1e-16_ohm_m2": 37.0}, "ground_state": {"method": "r²SCAN", "program": "dft", "energy_above_hull_meV_per_atom": 2, "magnetic_order": "none"}, "notes_on_the_results": {"notes": ["The plasma frequency is 3.79 eV along a, 3.57 along c and 2.42 along b, with a root mean square of 3.32. On their own k-mesh, these sums have 0.38 states per eV and atom at the Fermi level.", "The resistivity times λ is 18.7 × 10⁻¹⁶ Ω m² along a, 21.9 along c and 37.0 along b, with a harmonic mean of 23.8."]}, "run_times": {"this_property": ["r²SCAN single point with band energies, 7 runs (11 atoms, 192 k-points): from 12 s (bands at 65 k-points) to 33 s (bands at 965 k-points) on 16 vCPUs (AMD EPYC), summing to 2.7 min.", "BoltzTraP2, band interpolation and Boltzmann transport, 4 runs (11 atoms, 5 bands): from 4 s (65 irreducible k-points) to 8 s (965 irreducible k-points) on 4 vCPUs (AMD EPYC), summing to 23 s.", "Together these used 44 vCPU-minutes."]}}